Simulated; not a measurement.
{"material": "Fm-3m AcH₂(111) on P-3m1 Bi₄GeTe₇(0001)", "family": "metals on semiconductors and insulators", "design": {"substrate": "Bi4GeTe7", "film": "AcH2", "fit": 1}, "method": "Our DFT code. r²SCAN+rVV10 with PAW at 480 eV and a dipole correction, on two stoichiometric slabs that meet at one interface, in vacuum. A metal's slab is about 12 Å thick, and another's about 18 to 22 Å, or less in the densest crystals. The learned potential PET-MAD, with D3, thins the strained film, relaxes each slab's far face, and searches the placings of a few stored endings. It moves a magnetic metal, and some other magnets, only as a whole, and those thin as a usual metal does. For up to three pairs of endings, DFT then relaxes up to 6 Å on each side of the interface, with the rest of the film rigid, and the same atoms of each slab alone. The values are those of the pair with the highest work of separation less the cost of its two cuts, which is the potential's less what the bare slabs gain in DFT. Band edges are the unstrained bulk crystals' in HSE06, plus spin–orbit shifts from r²SCAN in VASP where an element is as heavy as Cu (in a magnet, only with Se, Br, Te or I). They are lined up by the atoms' potentials in each slab's middle, and followed to the interface along any field there. Where a metal's carriers enter r²SCAN's own bands, they are read just behind the relaxed atoms. The crystals were relaxed once beforehand in VASP's r²SCAN+rVV10, and PET-MAD ranked their faces.", "check_against_measurements": {"summary": "The barriers were compared with published measurements on 249 pairs, whatever face was measured and with a pair's two barriers related by its measured gap, and were 0.45 eV off for electrons and 0.53 for holes (root mean square), with the largest misses on wide gaps. Their differences between two substrates under one metal beat predicting none, though for electrons only narrowly without the gaps of over 5 eV, but those between two metals on one substrate didn't: they were 0.44 eV off against 0.38, though 70% of those measured at 0.2 eV or more had the right sign. The works were compared with those of 62 pairs, mostly from liquid drops on ceramics or glass and then raised by 28% (the median by which the solid metals' calculated surface energies exceed their liquids' measured surface tensions), and were 0.76 J/m² too high on average, most of all on nitrides, SiC and diamond, and their differences were worse than predicting none (1.04 against 0.54 J/m²). The dipole is unchecked. Where two metals' barriers were calculated to differ by 0.65 eV or more, the measured difference was typically a third of that, so a ranking of metals is the calculation's, and may not hold in real contacts. The 25 electron barriers that were calculated at 0.6 eV or less, with 1.5 eV or more for holes, were 0.5 eV too low on average. About a fifth of the library was added after this comparison: most of its magnets, ordered alloys and semimetals, every crystal of over 24 atoms, and those with Pr, Nd or a noble gas. Eleven electron barriers with those metals, seven of them Cr's, were then 0.77 eV off, or 0.43 without Cr on BN, which was 2.2 eV too low. Three more were stopped unfinished.", "properties": {"electron barrier": {"bar": "missed, with an error in a change of substrate of 0.63 eV, against a bar of 0.40 and 1.31 for predicting no change", "least_change_taken_as_resolved": "0.65 eV"}, "hole barrier": {"bar": "missed, with an error in a change of substrate of 0.80 eV, against a bar of 0.40 and 1.71 for predicting no change", "least_change_taken_as_resolved": "0.8 eV"}}, "failed": {"a barrier's change between two metals on one substrate": "an error of 0.44 eV, against a bar of 0.40 and 0.38 for predicting no change", "work of separation": "an error in a change of 1.04 J/m², against a bar of 0.45 and 0.54 for predicting no change"}}, "known_limit": "Against measurements of liquid metals on crystals with a gap, this method's works of separation did worse than predicting no change. They are those of ideal, clean faces, and can be many times the measured ones, above all on diamond, SiC and nitrides.", "no_result": "The band edges of bulk Bi₄GeTe₇ couldn't be calculated, so no DFT was run on the interface. The electrons did not reach self-consistency.", "run_times": ["structure search with the learned potential PET-MAD and D3 (24 atoms): 74 s on 16 vCPUs (AMD EPYC).", "r²SCAN+rVV10 potentials and edges of a bulk crystal in our DFT code (12 atoms): 7 s on 16 vCPUs (AMD EPYC).", "HSE06 band edges of a bulk crystal in our DFT code (12 atoms): 29 s on 16 vCPUs (AMD EPYC).", "a step, with no result: 416 s on 16 vCPUs (AMD EPYC)."]}